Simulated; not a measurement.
{"series": "Paramagnetic pairs with Hf on a site of Y in bixbyite Y₂O₃, at the charge -1", "what_changes": "its partner (a small v is a vacancy)", "about": "These values are gathered from the members' own records, and the series may have further members that aren't given here. A pair of members is compared in the methods that have both. The methods disagree on it if two put it in opposite orders, each by more than any stated margin, and it's otherwise too close to tell if one is within that margin. Signs are counted likewise. A percentage is null where the mean size is within the margin. Agreement between methods doesn't show that they're right.", "quantities": [{"quantity": "the principal hyperfine coupling of ¹⁷O, for the shell and along the axis where it's largest in HSE06, in MHz", "methods_and_checks": ["These are calculated by DFT in VASP, in HSE06, a dielectric-dependent PBE0, r²SCAN and PBEsol, all at HSE06's static structure, with no spin–orbit coupling. Even in the hybrids, a small isotropic part can be off by tens of per cent or more for that reason, as each record's tests on radicals show. Each cell has one k-point. For the same spin density a coupling goes as 1/S. Against measured couplings, HSE06's median error in size was 7% for nuclei other than transition-metal guests' own, which passed our check, and 39% for those, which missed it: d³ and d⁵ ions were too small, and the d⁷ and d⁸ ions of Co, Ni and Cu too large."], "members": [{"member": "Ca_Y, S = 1/2", "note": "on site 1 of Y's 2 kinds (6 O at a mean 2.28 Å in the crystal) and site 2 of Y's 2 kinds (6 O at a mean 2.28 Å in the crystal)", "HSE06": -23.2, "DD-PBE0": -23.9, "r²SCAN": -26.0, "PBEsol": -20.0}, {"member": "F_O, S = 1/2", "note": "on site 2 of Y's 2 kinds (6 O at a mean 2.28 Å in the crystal)", "HSE06": -24.9, "DD-PBE0": -25.5, "r²SCAN": -27.7, "PBEsol": -20.9}, {"member": "Ge_Y, S = 1/2", "note": "on site 1 of Y's 2 kinds (6 O at a mean 2.28 Å in the crystal) and site 2 of Y's 2 kinds (6 O at a mean 2.28 Å in the crystal)", "HSE06": -18.8, "DD-PBE0": -19.1, "r²SCAN": -25.9, "PBEsol": -15.1}, {"member": "H_i, S = 1/2", "note": "on site 1 of Y's 2 kinds (6 O at a mean 2.28 Å in the crystal)", "HSE06": -21.4, "DD-PBE0": -22.0, "r²SCAN": -24.2, "PBEsol": -18.1}, {"member": "Hf_Y, S = 1/2", "note": "on site 2 of Y's 2 kinds (6 O at a mean 2.28 Å in the crystal) and site 2 of Y's 2 kinds (6 O at a mean 2.28 Å in the crystal)", "HSE06": -20.6, "DD-PBE0": -21.2, "r²SCAN": -22.9, "PBEsol": -17.6}, {"member": "N_O, S = 1/2", "note": "on site 2 of Y's 2 kinds (6 O at a mean 2.28 Å in the crystal)", "HSE06": -23.1, "DD-PBE0": -23.7, "r²SCAN": -25.7, "PBEsol": -19.8}, {"member": "Si_Y, S = 1/2", "note": "on site 1 of Y's 2 kinds (6 O at a mean 2.28 Å in the crystal) and site 2 of Y's 2 kinds (6 O at a mean 2.28 Å in the crystal)", "HSE06": -30.6, "DD-PBE0": -31.1, "r²SCAN": -38.1, "PBEsol": -24.9}, {"member": "Zr_Y, S = 1/2", "note": "on site 1 of Y's 2 kinds (6 O at a mean 2.28 Å in the crystal) and site 2 of Y's 2 kinds (6 O at a mean 2.28 Å in the crystal); a small coupling of Zr is rough", "HSE06": -24.9, "DD-PBE0": -25.6, "r²SCAN": -27.6, "PBEsol": -20.4}, {"member": "v_Y, S = 1/2", "note": "on site 1 of Y's 2 kinds (6 O at a mean 2.28 Å in the crystal) and site 2 of Y's 2 kinds (6 O at a mean 2.28 Å in the crystal); never the lowest charge", "HSE06": -293.0, "DD-PBE0": -297.0, "r²SCAN": -313.0, "PBEsol": -194.0}], "agreement": {"margin": 1.0, "all methods": {"on_each_member's_sign": {"agree": 9, "disagree": 0}, "on_each_pair's_order": {"agree": 26, "disagree": 2, "too_close_to_tell": 8}}, "DD-PBE0 against HSE06": {"on_each_member's_sign": {"agree": 9, "disagree": 0}, "on_each_pair's_order": {"agree": 33, "disagree": 0, "too_close_to_tell": 3}, "mean_difference": -0.956, "mean_absolute_difference_as_percent_of_the_mean_size": 1.8, "mean_absolute_difference_in_changes_between_members_as_percent_of_their_mean_size": 1.4}, "r²SCAN against HSE06": {"on_each_member's_sign": {"agree": 9, "disagree": 0}, "on_each_pair's_order": {"agree": 29, "disagree": 2, "too_close_to_tell": 5}, "mean_difference": -5.62, "mean_absolute_difference_as_percent_of_the_mean_size": 10.5, "mean_absolute_difference_in_changes_between_members_as_percent_of_their_mean_size": 8.3}, "PBEsol against HSE06": {"on_each_member's_sign": {"agree": 9, "disagree": 0}, "on_each_pair's_order": {"agree": 30, "disagree": 0, "too_close_to_tell": 6}, "mean_difference": 14.4, "mean_absolute_difference_as_percent_of_the_mean_size": 27.0, "mean_absolute_difference_in_changes_between_members_as_percent_of_their_mean_size": 34.7}}}, {"quantity": "the principal hyperfine coupling of ⁸⁹Y, for the shell and along the axis where it's largest in HSE06, in MHz", "methods_and_checks": ["These are calculated by DFT in VASP, in HSE06, a dielectric-dependent PBE0, r²SCAN and PBEsol, all at HSE06's static structure, with no spin–orbit coupling. Even in the hybrids, a small isotropic part can be off by tens of per cent or more for that reason, as each record's tests on radicals show. Each cell has one k-point. For the same spin density a coupling goes as 1/S. Against measured couplings, HSE06's median error in size was 7% for nuclei other than transition-metal guests' own, which passed our check, and 39% for those, which missed it: d³ and d⁵ ions were too small, and the d⁷ and d⁸ ions of Co, Ni and Cu too large."], "members": [{"member": "Ca_Y, S = 1/2", "note": "on site 1 of Y's 2 kinds (6 O at a mean 2.28 Å in the crystal) and site 2 of Y's 2 kinds (6 O at a mean 2.28 Å in the crystal)", "HSE06": -49.6, "DD-PBE0": -49.8, "r²SCAN": -47.0, "PBEsol": -54.0}, {"member": "F_O, S = 1/2", "note": "on site 2 of Y's 2 kinds (6 O at a mean 2.28 Å in the crystal)", "HSE06": -59.4, "DD-PBE0": -59.8, "r²SCAN": -56.2, "PBEsol": -60.5}, {"member": "Ge_Y, S = 1/2", "note": "on site 1 of Y's 2 kinds (6 O at a mean 2.28 Å in the crystal) and site 2 of Y's 2 kinds (6 O at a mean 2.28 Å in the crystal)", "HSE06": -12.5, "DD-PBE0": -12.7, "r²SCAN": -12.0, "PBEsol": -13.3}, {"member": "H_i, S = 1/2", "note": "on site 1 of Y's 2 kinds (6 O at a mean 2.28 Å in the crystal)", "HSE06": -42.5, "DD-PBE0": -43.0, "r²SCAN": -40.3, "PBEsol": -41.5}, {"member": "Hf_Y, S = 1/2", "note": "on site 2 of Y's 2 kinds (6 O at a mean 2.28 Å in the crystal) and site 2 of Y's 2 kinds (6 O at a mean 2.28 Å in the crystal)", "HSE06": -43.7, "DD-PBE0": -44.2, "r²SCAN": -42.0, "PBEsol": -43.4}, {"member": "N_O, S = 1/2", "note": "on site 2 of Y's 2 kinds (6 O at a mean 2.28 Å in the crystal)", "HSE06": -50.2, "DD-PBE0": -50.4, "r²SCAN": -47.9, "PBEsol": -54.8}, {"member": "Si_Y, S = 1/2", "note": "on site 1 of Y's 2 kinds (6 O at a mean 2.28 Å in the crystal) and site 2 of Y's 2 kinds (6 O at a mean 2.28 Å in the crystal)", "HSE06": -10.5, "DD-PBE0": -10.6, "r²SCAN": -9.3, "PBEsol": -10.8}, {"member": "Zr_Y, S = 1/2", "note": "on site 1 of Y's 2 kinds (6 O at a mean 2.28 Å in the crystal) and site 2 of Y's 2 kinds (6 O at a mean 2.28 Å in the crystal); a small coupling of Zr is rough", "HSE06": -41.5, "DD-PBE0": -41.6, "r²SCAN": -38.8, "PBEsol": -43.9}, {"member": "v_Y, S = 1/2", "note": "on site 1 of Y's 2 kinds (6 O at a mean 2.28 Å in the crystal) and site 2 of Y's 2 kinds (6 O at a mean 2.28 Å in the crystal); never the lowest charge", "HSE06": 7.92, "DD-PBE0": 7.96, "r²SCAN": 8.03, "PBEsol": 6.63}], "agreement": {"margin": 1.0, "all methods": {"on_each_member's_sign": {"agree": 9, "disagree": 0}, "on_each_pair's_order": {"agree": 33, "disagree": 1, "too_close_to_tell": 2}}, "DD-PBE0 against HSE06": {"on_each_member's_sign": {"agree": 9, "disagree": 0}, "on_each_pair's_order": {"agree": 34, "disagree": 0, "too_close_to_tell": 2}, "mean_difference": -0.24, "mean_absolute_difference_as_percent_of_the_mean_size": 0.7, "mean_absolute_difference_in_changes_between_members_as_percent_of_their_mean_size": 0.9}, "r²SCAN against HSE06": {"on_each_member's_sign": {"agree": 9, "disagree": 0}, "on_each_pair's_order": {"agree": 34, "disagree": 0, "too_close_to_tell": 2}, "mean_difference": 1.83, "mean_absolute_difference_as_percent_of_the_mean_size": 5.2, "mean_absolute_difference_in_changes_between_members_as_percent_of_their_mean_size": 4.8}, "PBEsol against HSE06": {"on_each_member's_sign": {"agree": 9, "disagree": 0}, "on_each_pair's_order": {"agree": 33, "disagree": 0, "too_close_to_tell": 3}, "mean_difference": -1.51, "mean_absolute_difference_as_percent_of_the_mean_size": 5.1, "mean_absolute_difference_in_changes_between_members_as_percent_of_their_mean_size": 8.9}}}]}